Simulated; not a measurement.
{"material": "P6₃mc CuI(11-20) on I4₁/a NbO₂(101)", "family": "junctions of semiconductors and insulators", "design": {"substrate": "NbO2", "film": "CuI P6_3mc", "fit": 1}, "method": "One abrupt interface between two stoichiometric slabs in vacuum, at 0 K, with the film strained to the substrate. Indices are on the axes of each space group's standard setting. Each crystal was relaxed beforehand in r²SCAN+rVV10 in VASP. The learned potential PET-MAD ranked its faces and endings, and with D3 chose the arrangement, and but for magnetic metals and some other magnets set the film's thinning and inner displacements and each slab's far face, which DFT holds as they are. r²SCAN+rVV10 in our DFT code (PAW, 480 eV, dipole correction) relaxed up to 6 Å on each side of the interface, and the same atoms of each slab alone, for up to three pairs of endings. The values are those of the pair with the highest work of separation less the cost of its two cuts, which is the potential's less what the bare slabs gain in DFT. Band edges are those of the unstrained bulk crystals in HSE06, plus any spin–orbit shift from r²SCAN in VASP, lined up by the atoms' potentials in each slab's middle, and followed to the interface along any field there.", "check_against_measurements": {"summary": "The valence offsets were compared with published measurements on 103 pairs, whatever face was measured, and the conduction offsets on 40, many of them derived from measured gaps. They were 0.91 and 0.93 eV off (root mean square). Half of the valence offsets were within 0.38 eV, but 19 missed by over 1 eV, and the worst by 3.9 eV. Sorted afterwards, those with a face that is said to be made neutral by a partly filled plane, or with a warning of a field, did no better than predicting no change, and those with a gap of over 6 eV were about 1.2 eV off. The work and the dipole are unchecked. About a fifth of the library was added after this comparison: most of its magnets, ordered alloys and semimetals, every crystal of over 24 atoms, and those with Pr, Nd or a noble gas.", "properties": {"valence offset": {"bar": "missed, with a mean error in a change of 0.92 eV, against a bar of 0.35 and 1.76 for predicting no change", "least_change_taken_as_resolved": "0.95 eV"}, "conduction offset": {"bar": "missed, with a mean error in a change of 0.70 eV, against a bar of 0.35 and 1.42 for predicting no change", "least_change_taken_as_resolved": "0.95 eV"}}}, "known_limit": "Our DFT code often warns that a k-mesh, which is shifted off Γ, lacks the crystal's symmetry. For 107 bulk crystals with that warning, the HSE06 gaps were within 0.1 eV of VASP's. Its effect on the slabs is untested.", "warnings": ["Only those faces of NbO₂ that have small cells were tried, so it may have one of lower energy.", "Nothing tests how far the two crystals would react in time, or whether this interface could be grown. Other faces, endings or oxygen contents can give very different values."], "caution": "Some of these results are doubtful; see the notes after them.", "substrate": {"formula": "NbO2", "space_group": "I4_1/a", "lattice_lengths_A": [13.685, 13.685, 5.986], "face": "(101)", "cells_in_the_ending": 1, "outer_planes_before_relaxing": "O₂, Nb₂O₄ at 0.8 Å, Nb₂ at 1.0 Å, O₄ at 1.5 Å (the cut goes through a plane of O₃, and leaves it partly filled, with O₂)", "on_the_relaxed_bare_face": "each element's outermost atom lies at a depth of 0.0 Å for O and 1.2 Å for Nb", "hse06_gap_eV": 1.52, "r2scan_rvv10_gap_without_spin_orbit_coupling_eV": 0.72, "spin_orbit_coupling_included": true, "bare_ionisation_energy_eV": 4.75, "bare_electron_affinity_eV": 3.23}, "film": {"formula": "CuI", "space_group": "P6_3mc", "lattice_lengths_A": [4.216, 4.216, 6.964], "face": "(11-20)", "cells_in_the_ending": 1, "outer_planes_before_relaxing": "Cu₂I₂, Cu₂I₂ at 2.1 Å", "on_the_relaxed_bare_face": "each element's outermost atom lies at a depth of 0.0 Å for I and 1.3 Å for Cu", "note": "The lattice lengths are the unstrained crystal's, and the bare levels the strained film's.", "hse06_gap_eV": 2.59, "r2scan_rvv10_gap_without_spin_orbit_coupling_eV": 1.72, "spin_orbit_coupling_included": true, "bare_ionisation_energy_eV": 5.45, "bare_electron_affinity_eV": 2.85}, "fit": "2 cells of CuI(11-20) on 1 of NbO₂(101), with [1-10-1] along [1-1-1], in 102.2 Å² and 312 atoms; the film is strained by +2.3% and −1.7% in the plane and −0.3% along its normal", "values": {"valence_offset_eV": -0.76, "conduction_offset_eV": 0.31, "work_of_separation_J_per_m2": 0.49, "shortest_distance_across_A": 1.95, "interface_dipole_eV": -0.06, "alignment": "straddling (type I), with the lower conduction edge in NbO₂ and the higher valence edge in NbO₂"}, "standard_errors": {}, "definitions": {"valence_offset_eV": "The film's valence edge less the substrate's.", "conduction_offset_eV": "The film's conduction edge less the substrate's.", "work_of_separation_J_per_m2": "The energy to part the interface into two relaxed slabs, with the film still strained.", "shortest_distance_across_A": "The shortest distance between an atom of the substrate and one of the film.", "interface_dipole_eV": "How far joining raises the film's levels against the substrate's, from where a common vacuum level puts them."}, "search": ["the learned potential PET-MAD, with D3's dispersion, relaxed 32 placings, and has a work of separation of 0.64 J/m² for this one", "NbO₂ ends, before relaxing and in one cell of its face, in O₂, Nb₂O₄ at 0.8 Å, Nb₂ at 1.0 Å, O₄ at 1.5 Å (the cut goes through a plane of O₃, and leaves it partly filled, with O₂)", "CuI ends, before relaxing and in one cell of its face, in Cu₂I₂, Cu₂I₂ at 2.1 Å"], "other_endings": [], "bonding": "shortest distance across 1.95 Å (Cu–O, the film's atom first); contacts within 1.17 times their covalent radii and 0.7 Å of both atoms' shortest: Cu–O 2.0 per nm² at 1.95 Å, I–Nb 2.0 per nm² at 3.18–3.22 Å", "structure": {"cell_A": [[10.129, 0.0, 0.0], [0.884, 10.091, 0.0], [0.0, 0.0, 60.48]], "symbols": "O O Nb O O O O Nb Nb Nb O O O O Nb O O O O Nb Nb Nb O O O O Nb Nb Nb O O O O Nb O O O O Nb Nb Nb O O O O Nb O O O O Nb O O O O Nb Nb Nb O O O O Nb O O O O Nb Nb Nb O O O O Nb Nb Nb O O O O Nb O O O O Nb Nb Nb O O O O Nb O O O O Nb O O O O Nb Nb Nb O O O O Nb O O O O Nb Nb Nb O O O O Nb Nb Nb O O O O Nb O O O O Nb Nb Nb O O O O Nb O O O O Nb O O O O Nb Nb Nb O O O O Nb O O O O Nb Nb Nb O O O O Nb Nb Nb O O O O Nb O O O O Nb Nb Nb O O O O Nb O O O O Nb O O O O Nb Nb Nb O O O O Nb O O O O Nb Nb Nb O O O O Nb Nb Nb O O O O Nb O O O O Nb Nb Nb O O O O Nb O O Cu Cu I I Cu Cu I I Cu Cu I I Cu Cu I I Cu Cu I I Cu Cu I I Cu Cu I I Cu Cu I I Cu Cu I I Cu Cu I I Cu Cu I I Cu Cu I I Cu Cu I I Cu Cu I I Cu Cu I I Cu Cu I I Cu Cu I I Cu Cu I I", "substrate_atoms": 240, "positions_from_the_learned_potential_A": [[6.45, 8.14, 7.34], [0.94, 3.19, 7.36], [2.05, 4.2, 8.43], [6.2, 5.37, 8.06], [8.22, 3.2, 8.06], [0.71, 0.34, 8.04], [3.57, 8.2, 8.05], [7.59, 9.23, 8.33], [9.63, 1.87, 8.3], [5.02, 6.9, 8.31], [0.81, 7.72, 8.85], [5.43, 2.7, 8.84], [8.15, 0.49, 8.52], [3.5, 5.51, 8.59], [6.8, 3.91, 9.13], [8.26, 7.81, 9.44], [5.3, 0.01, 9.28], [2.73, 2.77, 9.48], [0.69, 5.03, 9.47], [2.17, 8.96, 9.09], [4.08, 1.42, 9.77], [9.59, 6.47, 9.83], [10.16, 2.32, 10.12], [5.5, 7.43, 10.14], [2.61, 0.04, 10.23], [8.08, 5.12, 10.26], [8.61, 1.06, 10.64], [4.17, 5.98, 10.68], [6.91, 8.74, 10.82], [7.34, 2.48, 10.79], [5.44, 4.58, 10.82], [2.69, 7.57, 10.85], [0.85, 9.59, 10.84], [1.38, 3.6, 11.03], [4.71, 1.99, 11.51], [10.17, 7.03, 11.61], [2.69, 4.85, 11.68], [8.25, 9.83, 11.71], [3.31, 0.56, 12.07], [8.63, 5.79, 12.11], [1.5, 8.33, 12.13], [5.5, 9.2, 12.26], [7.3, 7.23, 12.19], [9.99, 4.25, 12.28], [1.92, 2.04, 12.27], [6.03, 3.2, 12.44], [4.57, 6.53, 12.68], [9.2, 1.44, 12.68], [7.37, 4.43, 13.04], [2.74, 9.46, 13.07], [0.4, 2.7, 13.4], [4.51, 3.9, 13.54], [6.58, 1.63, 13.55], [10.12, 8.79, 13.58], [1.84, 6.77, 13.59], [5.82, 7.66, 13.68], [7.89, 0.07, 13.74], [3.07, 5.31, 13.76], [9.22, 6.12, 14.14], [3.71, 1.07, 14.16], [7.26, 8.97, 14.31], [1.72, 3.9, 14.4], [5.05, 2.31, 14.75], [6.58, 6.26, 14.91], [4.5, 8.53, 14.92], [0.94, 1.35, 14.96], [9.22, 3.36, 14.96], [10.45, 7.25, 15.08], [3.07, 9.98, 15.11], [7.87, 4.72, 15.13], [8.46, 0.78, 15.53], [3.8, 5.79, 15.65], [1.75, 8.57, 15.66], [6.33, 3.49, 15.78], [7.8, 9.65, 16.18], [2.47, 4.38, 16.2], [5.23, 7.11, 16.23], [5.57, 0.91, 16.35], [3.72, 2.92, 16.35], [1.04, 5.83, 16.39], [9.09, 8.1, 16.4], [9.74, 1.97, 16.56], [2.94, 0.38, 16.91], [8.42, 5.39, 17.0], [0.96, 3.2, 17.15], [6.46, 8.24, 17.17], [2.47, 9.05, 17.55], [6.9, 4.21, 17.57], [9.86, 6.7, 17.63], [3.71, 7.59, 17.72], [5.56, 5.58, 17.73], [8.21, 2.65, 17.76], [0.15, 0.37, 17.77], [4.26, 1.57, 17.91], [2.8, 4.9, 18.24], [8.3, 9.93, 18.27], [5.61, 2.81, 18.53], [0.97, 7.84, 18.55], [8.76, 1.08, 18.88], [2.74, 2.28, 19.02], [4.81, 0.01, 19.04], [8.35, 7.17, 19.07], [10.2, 5.15, 19.07], [4.05, 6.04, 19.16], [7.0, 8.54, 19.22], [1.3, 3.69, 19.25], [7.45, 4.5, 19.63], [2.82, 9.54, 19.64], [5.49, 7.35, 19.79], [10.08, 2.28, 19.88], [3.28, 0.68, 20.24], [4.82, 4.64, 20.39], [2.74, 6.91, 20.41], [10.19, 9.82, 20.44], [7.45, 1.74, 20.45], [8.68, 5.63, 20.56], [1.31, 8.36, 20.6], [6.11, 3.1, 20.62], [7.58, 9.25, 21.01], [2.03, 4.17, 21.13], [10.11, 6.95, 21.15], [4.56, 1.87, 21.27], [6.03, 8.03, 21.66], [0.7, 2.76, 21.68], [3.46, 5.49, 21.71], [4.69, 9.38, 21.83], [1.95, 1.3, 21.84], [9.4, 4.21, 21.87], [7.32, 6.48, 21.89], [7.97, 0.35, 22.04], [2.06, 8.85, 22.39], [6.65, 3.77, 22.49], [9.32, 1.58, 22.64], [4.69, 6.62, 22.65], [0.7, 7.43, 23.03], [5.13, 2.59, 23.06], [8.09, 5.08, 23.11], [1.94, 5.97, 23.2], [3.79, 3.95, 23.21], [6.44, 1.03, 23.24], [9.4, 8.84, 23.25], [3.37, 10.04, 23.4], [1.04, 3.28, 23.72], [6.53, 8.31, 23.75], [3.84, 1.19, 24.01], [9.34, 6.22, 24.04], [7.88, 9.55, 24.37], [0.97, 0.66, 24.51], [3.93, 8.48, 24.52], [6.58, 5.55, 24.55], [8.43, 3.53, 24.56], [2.28, 4.42, 24.65], [5.24, 6.92, 24.7], [9.67, 2.07, 24.73], [5.68, 2.88, 25.11], [1.05, 7.92, 25.13], [3.72, 5.73, 25.28], [8.31, 0.66, 25.37], [2.4, 9.15, 25.72], [3.05, 3.02, 25.88], [0.97, 5.29, 25.89], [8.42, 8.2, 25.93], [5.69, 0.12, 25.93], [6.91, 4.01, 26.05], [9.67, 6.74, 26.08], [4.34, 1.48, 26.1], [5.81, 7.63, 26.5], [0.26, 2.55, 26.62], [8.34, 5.33, 26.63], [2.79, 0.25, 26.75], [4.26, 6.41, 27.14], [9.07, 1.14, 27.17], [1.69, 3.87, 27.2], [2.92, 7.76, 27.31], [1.07, 9.77, 27.32], [7.64, 2.59, 27.36], [5.56, 4.86, 27.37], [7.09, 8.82, 27.52], [10.42, 7.23, 27.88], [4.88, 2.15, 27.97], [8.43, 10.05, 28.12], [2.92, 5.0, 28.13], [9.07, 5.81, 28.52], [3.37, 0.96, 28.54], [6.32, 3.46, 28.6], [10.3, 4.35, 28.69], [2.02, 2.33, 28.7], [5.56, 9.5, 28.73], [7.63, 7.22, 28.74], [1.61, 8.42, 28.88], [9.4, 1.64, 29.2], [4.78, 6.68, 29.24], [2.93, 9.7, 29.52], [7.59, 4.59, 29.56], [6.11, 7.93, 29.84], [10.22, 9.1, 30.01], [2.16, 6.87, 30.01], [4.84, 3.88, 30.11], [6.68, 1.93, 29.98], [0.5, 2.79, 30.13], [3.52, 5.31, 30.18], [7.92, 0.46, 30.24], [3.9, 1.27, 30.62], [9.44, 6.27, 30.63], [1.96, 4.1, 30.7], [7.43, 9.11, 30.83], [10.77, 7.53, 31.23], [1.13, 1.5, 31.39], [9.44, 3.53, 31.4], [6.65, 6.51, 31.42], [4.76, 8.61, 31.44], [5.28, 2.32, 31.49], [7.93, 5.14, 31.56], [3.48, 10.0, 31.57], [4.04, 6.03, 32.02], [8.65, 0.98, 32.07], [6.67, 3.64, 32.17], [1.93, 8.76, 32.23], [2.54, 4.65, 32.5], [8.04, 9.7, 32.59], [9.97, 2.15, 33.16], [1.3, 6.13, 32.85], [9.44, 8.31, 32.81], [5.9, 0.99, 33.09], [3.97, 3.33, 32.79], [5.32, 7.21, 33.12], [8.68, 5.64, 33.45], [3.11, 0.63, 33.45], [6.7, 8.39, 33.39], [1.22, 3.37, 33.36], [7.21, 4.3, 33.96], [2.59, 9.34, 33.98], [4.53, 1.96, 34.03], [8.62, 2.96, 34.22], [0.47, 0.74, 34.23], [3.96, 7.98, 34.22], [5.96, 5.76, 34.18], [10.11, 6.94, 33.94], [1.16, 8.05, 34.93], [5.79, 3.05, 34.95], [0.85, 6.23, 51.82], [7.87, 8.01, 51.83], [7.41, 0.06, 53.14], [8.82, 5.98, 53.14], [9.01, 4.53, 51.1], [9.73, 9.82, 51.1], [5.56, 7.31, 50.94], [1.75, 8.47, 50.94], [1.3, 6.77, 49.11], [7.28, 7.61, 49.1], [8.5, 9.87, 48.82], [9.07, 5.75, 48.82], [8.74, 4.15, 46.81], [10.12, 10.05, 46.81], [5.86, 7.29, 46.81], [1.74, 8.16, 46.81], [1.36, 6.68, 44.71], [7.36, 7.53, 44.71], [8.61, 9.81, 44.71], [9.12, 5.63, 44.71], [8.74, 4.15, 42.61], [10.12, 10.05, 42.61], [5.86, 7.29, 42.61], [1.74, 8.16, 42.61], [1.31, 6.67, 40.58], [7.26, 7.56, 40.28], [8.54, 9.81, 40.51], [9.06, 5.69, 40.58], [8.69, 4.11, 38.64], [9.79, 9.77, 38.25], [5.61, 7.16, 38.34], [1.68, 8.18, 38.52], [1.45, 6.77, 36.41], [7.96, 8.03, 37.76], [8.51, 9.88, 36.01], [9.02, 5.83, 36.6], [5.48, 1.18, 51.82], [2.36, 2.96, 51.83], [2.79, 5.1, 53.14], [3.32, 0.94, 53.14], [4.39, 9.57, 51.1], [4.22, 4.78, 51.1], [10.18, 2.27, 50.94], [6.37, 3.42, 50.94], [5.92, 1.72, 49.11], [1.78, 2.56, 49.1], [3.0, 4.82, 48.82], [3.57, 0.71, 48.82], [4.12, 9.2, 46.81], [4.61, 5.01, 46.81], [0.35, 2.25, 46.81], [6.36, 3.11, 46.81], [5.99, 1.63, 44.71], [1.86, 2.49, 44.71], [3.11, 4.77, 44.71], [3.61, 0.59, 44.71], [4.12, 9.2, 42.61], [4.61, 5.01, 42.61], [0.35, 2.25, 42.61], [6.36, 3.11, 42.61], [5.94, 1.63, 40.57], [1.75, 2.51, 40.27], [3.03, 4.76, 40.52], [3.56, 0.66, 40.59], [4.06, 9.12, 38.69], [4.26, 4.7, 38.26], [10.23, 2.13, 38.32], [6.31, 3.16, 38.52], [6.09, 1.75, 36.41], [2.48, 2.92, 37.74], [3.0, 4.8, 36.01], [3.52, 0.72, 36.64]], "relaxed_positions_A": [[6.45, 8.14, 7.34], [0.94, 3.19, 7.36], [2.05, 4.2, 8.43], [6.2, 5.37, 8.06], [8.22, 3.2, 8.06], [0.71, 0.34, 8.04], [3.57, 8.2, 8.05], [7.59, 9.23, 8.33], [9.63, 1.87, 8.3], [5.02, 6.9, 8.31], [0.81, 7.72, 8.85], [5.43, 2.7, 8.84], [8.15, 0.49, 8.52], [3.5, 5.51, 8.59], [6.8, 3.91, 9.13], [8.26, 7.81, 9.44], [5.3, 0.01, 9.28], [2.73, 2.77, 9.48], [0.69, 5.03, 9.47], [2.17, 8.96, 9.09], [4.08, 1.42, 9.77], [9.59, 6.47, 9.83], [10.16, 2.32, 10.12], [5.5, 7.43, 10.14], [2.61, 0.04, 10.23], [8.08, 5.12, 10.26], [8.61, 1.06, 10.64], [4.17, 5.98, 10.68], [6.91, 8.74, 10.82], [7.34, 2.48, 10.79], [5.44, 4.58, 10.82], [2.69, 7.57, 10.85], [0.85, 9.59, 10.84], [1.38, 3.6, 11.03], [4.71, 1.99, 11.51], [10.17, 7.03, 11.61], [2.69, 4.85, 11.68], [8.25, 9.83, 11.71], [3.31, 0.56, 12.07], [8.63, 5.79, 12.11], [1.5, 8.33, 12.13], [5.5, 9.2, 12.26], [7.3, 7.23, 12.19], [9.99, 4.25, 12.28], [1.92, 2.04, 12.27], [6.03, 3.2, 12.44], [4.57, 6.53, 12.68], [9.2, 1.44, 12.68], [7.37, 4.43, 13.04], [2.74, 9.46, 13.07], [0.4, 2.7, 13.4], [4.51, 3.9, 13.54], [6.58, 1.63, 13.55], [10.12, 8.79, 13.58], [1.84, 6.77, 13.59], [5.82, 7.66, 13.68], [7.89, 0.07, 13.74], [3.07, 5.31, 13.76], [9.22, 6.12, 14.14], [3.71, 1.07, 14.16], [7.26, 8.97, 14.31], [1.72, 3.9, 14.4], [5.05, 2.31, 14.75], [6.58, 6.26, 14.91], [4.5, 8.53, 14.92], [0.94, 1.35, 14.96], [9.22, 3.36, 14.96], [10.45, 7.25, 15.08], [3.07, 9.98, 15.11], [7.87, 4.72, 15.13], [8.46, 0.78, 15.53], [3.8, 5.79, 15.65], [1.75, 8.57, 15.66], [6.33, 3.49, 15.78], [7.8, 9.65, 16.18], [2.47, 4.38, 16.2], [5.23, 7.11, 16.23], [5.57, 0.91, 16.35], [3.72, 2.92, 16.35], [1.04, 5.83, 16.39], [9.09, 8.1, 16.4], [9.74, 1.97, 16.56], [2.94, 0.38, 16.91], [8.42, 5.39, 17.0], [0.96, 3.2, 17.15], [6.46, 8.24, 17.17], [2.47, 9.05, 17.55], [6.9, 4.21, 17.57], [9.86, 6.7, 17.63], [3.71, 7.59, 17.72], [5.56, 5.58, 17.73], [8.21, 2.65, 17.76], [0.15, 0.37, 17.77], [4.26, 1.57, 17.91], [2.8, 4.9, 18.24], [8.3, 9.93, 18.27], [5.61, 2.81, 18.53], [0.97, 7.84, 18.55], [8.76, 1.08, 18.88], [2.74, 2.28, 19.02], [4.81, 0.01, 19.04], [8.35, 7.17, 19.07], [10.2, 5.15, 19.07], [4.05, 6.04, 19.16], [7.0, 8.54, 19.22], [1.3, 3.69, 19.25], [7.45, 4.5, 19.63], [2.82, 9.54, 19.64], [5.49, 7.35, 19.79], [10.08, 2.28, 19.88], [3.28, 0.68, 20.24], [4.82, 4.64, 20.39], [2.74, 6.91, 20.41], [10.19, 9.82, 20.44], [7.45, 1.74, 20.45], [8.68, 5.63, 20.56], [1.31, 8.36, 20.6], [6.11, 3.1, 20.62], [7.58, 9.25, 21.01], [2.03, 4.17, 21.13], [10.11, 6.95, 21.15], [4.56, 1.87, 21.27], [6.03, 8.03, 21.66], [0.7, 2.76, 21.68], [3.46, 5.49, 21.71], [4.69, 9.38, 21.83], [1.95, 1.3, 21.84], [9.4, 4.21, 21.87], [7.32, 6.48, 21.89], [7.97, 0.35, 22.04], [2.06, 8.85, 22.39], [6.65, 3.77, 22.49], [9.32, 1.58, 22.64], [4.69, 6.62, 22.65], [0.7, 7.43, 23.03], [5.13, 2.59, 23.06], [8.09, 5.08, 23.11], [1.94, 5.97, 23.2], [3.79, 3.95, 23.21], [6.44, 1.03, 23.24], [9.4, 8.84, 23.25], [3.37, 10.04, 23.4], [1.04, 3.28, 23.72], [6.53, 8.31, 23.75], [3.84, 1.19, 24.01], [9.34, 6.22, 24.04], [7.88, 9.55, 24.37], [0.97, 0.66, 24.51], [3.93, 8.48, 24.52], [6.58, 5.55, 24.55], [8.43, 3.53, 24.56], [2.28, 4.42, 24.65], [5.24, 6.92, 24.7], [9.67, 2.07, 24.73], [5.68, 2.88, 25.11], [1.05, 7.92, 25.13], [3.72, 5.73, 25.28], [8.31, 0.66, 25.37], [2.4, 9.15, 25.72], [3.05, 3.02, 25.88], [0.97, 5.29, 25.89], [8.42, 8.2, 25.93], [5.69, 0.12, 25.93], [6.91, 4.01, 26.05], [9.67, 6.74, 26.08], [4.34, 1.48, 26.1], [5.81, 7.63, 26.5], [0.26, 2.55, 26.62], [8.34, 5.33, 26.63], [2.79, 0.25, 26.75], [4.26, 6.41, 27.14], [9.07, 1.14, 27.17], [1.69, 3.87, 27.2], [2.92, 7.76, 27.31], [1.07, 9.77, 27.32], [7.64, 2.59, 27.36], [5.56, 4.86, 27.37], [7.09, 8.82, 27.52], [10.42, 7.23, 27.88], [4.88, 2.15, 27.97], [8.43, 10.05, 28.12], [2.92, 5.0, 28.13], [9.07, 5.81, 28.52], [3.37, 0.96, 28.54], [6.32, 3.46, 28.6], [10.3, 4.35, 28.69], [2.02, 2.33, 28.7], [5.56, 9.5, 28.73], [7.63, 7.22, 28.74], [1.61, 8.42, 28.88], [9.45, 1.66, 29.19], [4.76, 6.74, 29.22], [2.93, 9.69, 29.53], [7.58, 4.58, 29.57], [6.12, 7.94, 29.88], [10.3, 9.02, 30.04], [2.08, 6.96, 30.04], [4.82, 3.94, 30.06], [6.66, 1.89, 30.04], [0.53, 2.82, 30.14], [3.51, 5.37, 30.14], [7.99, 0.49, 30.18], [3.88, 1.31, 30.6], [9.47, 6.3, 30.57], [1.98, 4.14, 30.67], [7.48, 9.16, 30.77], [10.7, 7.5, 31.48], [1.16, 1.53, 31.42], [9.44, 3.57, 31.42], [6.68, 6.56, 31.46], [4.8, 8.61, 31.46], [5.23, 2.44, 31.45], [8.01, 5.14, 31.56], [3.49, 10.05, 31.58], [4.05, 6.05, 31.97], [8.7, 1.01, 32.01], [6.63, 3.74, 32.13], [1.99, 8.78, 32.13], [2.56, 4.69, 32.48], [8.09, 9.74, 32.52], [9.97, 2.16, 33.18], [1.34, 6.14, 32.91], [9.44, 8.39, 32.9], [5.98, 1.08, 32.93], [3.92, 3.37, 32.85], [5.36, 7.24, 33.08], [8.63, 5.63, 33.56], [3.15, 0.57, 33.53], [6.71, 8.46, 33.38], [1.2, 3.4, 33.37], [7.17, 4.27, 33.97], [2.58, 9.3, 33.97], [4.55, 1.91, 33.94], [8.59, 2.91, 34.22], [0.46, 0.74, 34.23], [3.96, 7.93, 34.17], [5.94, 5.77, 34.15], [10.07, 6.91, 33.98], [1.15, 8.03, 34.99], [5.79, 2.98, 34.98], [0.76, 6.17, 51.96], [7.78, 7.95, 51.97], [7.32, -0.0, 53.28], [8.73, 5.93, 53.28], [8.92, 4.47, 51.24], [9.63, 9.77, 51.24], [5.47, 7.26, 51.09], [1.66, 8.41, 51.08], [1.21, 6.71, 49.25], [7.19, 7.55, 49.24], [8.41, 9.81, 48.96], [8.98, 5.7, 48.96], [8.65, 4.1, 46.95], [10.03, 10.0, 46.95], [5.77, 7.24, 46.95], [1.65, 8.1, 46.95], [1.27, 6.62, 44.85], [7.27, 7.48, 44.85], [8.52, 9.76, 44.85], [9.02, 5.58, 44.85], [8.65, 4.1, 42.75], [10.03, 10.0, 42.75], [5.77, 7.24, 42.75], [1.65, 8.1, 42.75], [1.28, 6.62, 40.66], [7.22, 7.49, 40.55], [8.51, 9.76, 40.62], [9.02, 5.63, 40.73], [8.67, 4.06, 38.75], [9.82, 9.81, 38.37], [5.69, 7.19, 38.5], [1.65, 8.15, 38.63], [1.42, 6.78, 36.47], [7.87, 7.86, 37.33], [8.58, 9.94, 36.14], [9.04, 5.67, 36.71], [5.38, 1.13, 51.96], [2.27, 2.91, 51.97], [2.69, 5.05, 53.28], [3.23, 0.88, 53.28], [4.3, 9.52, 51.24], [4.13, 4.72, 51.24], [10.09, 2.21, 51.09], [6.28, 3.37, 51.08], [5.83, 1.66, 49.25], [1.68, 2.51, 49.24], [2.9, 4.77, 48.96], [3.47, 0.65, 48.96], [4.03, 9.14, 46.95], [4.52, 4.95, 46.95], [0.26, 2.19, 46.95], [6.27, 3.06, 46.95], [5.9, 1.58, 44.85], [1.77, 2.43, 44.85], [3.01, 4.71, 44.85], [3.52, 0.53, 44.85], [4.03, 9.14, 42.75], [4.52, 4.95, 42.75], [0.26, 2.19, 42.75], [6.27, 3.06, 42.75], [5.9, 1.58, 40.66], [1.71, 2.44, 40.56], [3.0, 4.71, 40.61], [3.51, 0.59, 40.74], [4.04, 9.11, 38.75], [4.31, 4.76, 38.37], [10.33, 2.14, 38.49], [6.27, 3.1, 38.62], [6.02, 1.74, 36.46], [2.36, 2.78, 37.26], [3.08, 4.89, 36.13], [3.53, 0.59, 36.69]], "largest_force_eV_per_A": 0.289}, "notes_on_the_results": {"warnings": ["Alone, the slab of NbO₂ has states deep in its gap, as a face that isn't fully reconstructed does. Its bare levels, the dipole and the work may therefore be far from a real surface's, and so may the line-up where the crystals hardly bond.", "The joined cell has next to no gap in r²SCAN, so the offsets depend on how the states there are filled.", "Alone, the slab of CuI has rearranged, moving an atom of Cu by 1.5 Å. Its bare levels are that slab's, and the work is measured against it.", "Relaxation hadn't settled in the joined cell (0.29 eV/Å)."]}, "run_times": ["structure search with the learned potential PET-MAD and D3 (312 atoms): 1,110 s on 16 vCPUs (AMD EPYC).", "r²SCAN+rVV10 potentials and edges of a bulk crystal in our DFT code, 2 runs (4 to 48 atoms): 6 to 22 s each on 16 vCPUs (AMD EPYC).", "HSE06 band edges of a bulk crystal in our DFT code (48 atoms): 22 s on 60 vCPUs (AMD EPYC).", "HSE06 band edges of a bulk crystal in our DFT code (4 atoms): 8 s on 16 vCPUs (AMD EPYC).", "r²SCAN+rVV10 relaxation of a slab in our DFT code, 6 runs (72 to 312 atoms): 39 to 4,600 s each on 16 vCPUs (AMD EPYC, Intel Xeon).", "r²SCAN+rVV10 single point of a slab in our DFT code, 3 runs (72 to 312 atoms): 56 to 658 s each on 16 vCPUs (AMD EPYC, Intel Xeon)."]}